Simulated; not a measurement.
{"property": "nucleation of a metal on a surface: a small cluster, flat against heaped", "metal": "Ti", "atoms": 3, "substrate": "bare TiC(100)", "series": ["Ti clusters on bare TiC(100), by the number of atoms", "Clusters of 3 atoms on bare TiC(100), by the metal", "Clusters of 3 Ti atoms, by the substrate"], "slab": "The slab was cut from the bulk crystal, with 4 atomic layers. The lowest 2 are held at the bulk's places. Its cell has 104 atoms. ", "method": "Plane-wave PAW DFT, with a dipole correction, a 3×3 k-mesh and 0.15 eV of Gaussian smearing, from which the energies are extrapolated to none. r²SCAN+rVV10 (cutoff 450 eV) chose the structures. RPBE (420 eV) and PBEsol (420 eV) relaxed those again wherever they give a value, with no wider search. All are on r²SCAN+rVV10's lattice. In the DFT code each final energy had a search for lower electronic states with collinear spins, which doesn't try every magnetic order. There is no spin–orbit, zero-point or thermal term, and no vibrations were calculated. The free atom is in each method's lowest state, which needn't be the real atom's.", "search": "The learned potentials PET-MAD-S v1.6.0 and PET-OMat-S v1.0.0 (with D3) and a third one relaxed 370 random, grown and altered starts, and any that split or came within 4.3 Å of its periodic image was dropped. r²SCAN+rVV10 at 450 eV on a 2×2 k-mesh shifted off Γ began to relax 18 of their low structures, and went on with 5, of which 4 had the full settings. A potential also chose some of the relaxations' steps, but every structure here ends on DFT's own forces (at most 0.06 eV/Å, or 0.08 in the other relaxed methods).", "definitions": "A cluster is heaped if an atom sits on top of others, or stands over 1.2 Å above one and clearly further from the slab, so an upright one counts. Any other is called flat, and can be tilted, puckered or even three-dimensional. Either may be a saddle. One under which a bond of the slab has parted counts apart, as reacted. Reactions, alloying and defects weren't searched for. But for their difference, the energies are of the lower of flat and heaped, and a positive binding is a gain.", "known_errors": "This method missed our own marks against measurements. In r²SCAN+rVV10, dimers' binding on metals had a median error of 47% (0.09 eV; always guessing the measured median gives 34%), too strong in 6 of 14, with the right sign in 10 of 11 changes over 0.1 eV. Lone atoms' binding, nearly all on metals, had a median error of 26% (0.53 eV; always guessing the measured median gives 15%), too strong in 21 of 26, with the right sign in 48 of 62 changes over 0.1 eV. Whether the flat cluster of six is the lower gave the observed wetting in 50 of 59 pairs, and wrongly said 'wets' in 9 and 'does not wet' in 0, while guessing that metals alone are wetted gets 50. No nitride, silica or passivated face was among these. A search of twice the effort from another seed, on 25 random pairs of this sort, ended over 0.1 eV lower for 8 of 129 structures and as much higher for 1 (by at most 1.2 eV, or 11% of that one's binding against free atoms). It found 6 forms that the first hadn't, and missed 3. With a denser mesh (and a metal one layer thicker) or a wider sheet, the binding per atom of 12 clusters of four against free atoms moved by at most 0.09 eV (2%). Heaped less flat moved by at most 0.11 eV (10% of its mean size), but for one case whose new search missed the lowest heap, by 2.0 eV.", "doubts": ["Some of these results are doubtful; see the notes after them."], "energies_eV": {"heaped less flat, for the whole cluster (positive if flat is lower)": {"r²SCAN+rVV10": 2.4, "RPBE": 2.41, "PBEsol": 3.07}, "binding per atom, against lone adatoms": {"r²SCAN+rVV10": 0.29, "RPBE": 0.44, "PBEsol": 0.51}, "binding of the last atom, against a lone adatom": {"r²SCAN+rVV10": 0.62, "RPBE": 0.8, "PBEsol": 0.98}, "energy per atom over the bulk metal": {"r²SCAN+rVV10": 0.81, "RPBE": 0.81, "PBEsol": 0.77}, "binding per atom, against free atoms": {"r²SCAN+rVV10": 4.07, "RPBE": 4.01, "PBEsol": 5.06}}, "agreement_on_the_sign": {"heaped less flat, for the whole cluster (positive if flat is lower)": "all 3 methods agree", "binding per atom, against lone adatoms": "all 3 methods agree"}, "reacted_over_the_lowest_intact_in_r²SCAN+rVV10_eV": 0.08, "structures_in_r²SCAN+rVV10": {"surface_cell_ang": [[11.02, 0.0], [0.0, 11.02]], "flat": {"shape": "planar", "raised_atoms": 0, "distances_between_neighbours_ang": [2.65, 2.65, 2.82], "each_atom's_nearest_in_the_slab_ang": ["C 2.05, C 2.29", "C 2.05, C 2.29", "C 2.03, C 2.03"], "heights_over_the_clean_slab's_highest_atom_but_H_ang": [1.91, 1.91, 1.97], "largest_move_of_a_slab_atom_but_H_ang": 0.66, "bader_charge_e": 2.54, "atoms'_Hirshfeld_moments_muB": [-1.0, 1.0, 0.0], "moment_of_the_cell_muB": 0.1, "work_function_eV": 3.06, "binding_within_the_cluster_lifted_off_and_frozen_eV": 3.27, "binding_of_that_frozen_cluster_to_the_slab_eV": 8.94, "distance_to_its_periodic_image_ang": 8.4, "atoms_from_its_middle_ang": ["Ti 1.40 0.76 -0.02", "Ti -0.16 -1.59 -0.02", "Ti -1.25 0.83 0.04"], "nearest_slab_atoms_ang": ["C -1.78 -0.60 -1.30", "C -0.14 1.87 -1.30", "C 2.31 0.32 -1.80", "C 0.60 -2.25 -1.81", "Ti -2.47 1.64 -2.06", "Ti 0.24 -0.16 -2.14", "Ti 1.93 2.53 -2.04", "Ti -1.59 -2.76 -2.04"]}, "heaped": {"shape": "planar", "raised_atoms": 1, "distances_between_neighbours_ang": [2.65, 2.83, 2.83], "each_atom's_nearest_in_the_slab_ang": ["C 2.17, C 2.18, Ti 2.49", "Ti 4.41", "C 2.20, C 2.20, Ti 2.51"], "heights_over_the_clean_slab's_highest_atom_but_H_ang": [1.8, 4.16, 1.84], "largest_move_of_a_slab_atom_but_H_ang": 0.21, "bader_charge_e": 1.63, "atoms'_Hirshfeld_moments_muB": [-0.7, 2.3, 1.4], "moment_of_the_cell_muB": 3.0, "work_function_eV": 3.58, "binding_within_the_cluster_lifted_off_and_frozen_eV": 3.13, "binding_of_that_frozen_cluster_to_the_slab_eV": 6.68, "distance_to_its_periodic_image_ang": 8.8, "atoms_from_its_middle_ang": ["Ti 0.80 1.22 -0.80", "Ti -0.04 -0.09 1.56", "Ti -0.77 -1.13 -0.76"], "nearest_slab_atoms_ang": ["C 2.10 0.54 -2.40", "C -0.34 2.15 -2.40", "C 0.37 -2.07 -2.40", "C -2.08 -0.45 -2.39", "Ti 0.01 0.04 -2.85", "Ti 1.78 2.70 -2.77", "Ti -1.75 -2.60 -2.78"]}, "reacted": {"shape": "planar", "distances_between_neighbours_ang": [2.65, 2.66, 2.7], "each_atom's_nearest_in_the_slab_ang": ["C 2.05, C 2.19", "C 1.98", "C 2.07, C 2.12"], "heights_over_the_clean_slab's_highest_atom_but_H_ang": [1.92, 2.02, 1.92], "slab_bonds_parted": {"C–Ti": 1}, "largest_move_of_a_slab_atom_but_H_ang": 0.84, "bader_charge_e": 2.25, "atoms'_Hirshfeld_moments_muB": [0.5, 0.3, 0.7], "moment_of_the_cell_muB": 1.8, "work_function_eV": 3.2, "distance_to_its_periodic_image_ang": 8.4, "atoms_from_its_middle_ang": ["Ti -1.17 -0.98 -0.03", "Ti -0.28 1.52 0.06", "Ti 1.46 -0.54 -0.03"], "nearest_slab_atoms_ang": ["C -0.37 2.00 -1.86", "C -2.06 -0.58 -1.84", "C 2.16 0.27 -1.80", "C 0.40 -2.01 -1.16", "Ti 0.03 -0.05 -2.20", "Ti 2.68 -1.89 -2.06", "Ti -1.69 -2.76 -2.06", "Ti -2.56 1.58 -2.02", "Ti 1.80 2.46 -2.03"]}}, "lone_adatom": {"binding_against_the_free_atom_eV": {"r²SCAN+rVV10": 3.78, "RPBE": 3.57, "PBEsol": 4.55}, "in_r²SCAN+rVV10": {"each_atom's_nearest_in_the_slab_ang": ["C 2.07, C 2.07"], "heights_over_the_clean_slab's_highest_atom_but_H_ang": [1.73], "largest_move_of_a_slab_atom_but_H_ang": 0.27, "bader_charge_e": 1.08, "atoms'_Hirshfeld_moments_muB": [1.4], "moment_of_the_cell_muB": 1.8, "work_function_eV": 3.48}}, "free_atom's_unpaired_electrons": {"r²SCAN+rVV10": 4.0, "RPBE": 3.7, "PBEsol": 4.0}, "bulk_metal_cohesive_energy_eV": {"r²SCAN+rVV10": 4.87, "RPBE": 4.81, "PBEsol": 5.82}, "clean_slab_in_r²SCAN+rVV10": {"work_function_eV": 4.5}, "other_runs": "Those of the lone adatom, the clean slab and the other references are in this pair's record of two atoms, and each smaller cluster's in its own.", "notes_on_the_results": {"doubts": ["The program questioned the state or energy of the heaped cluster in RPBE (reoriented_spins)."]}, "run_times": ["relaxations with a learned potential, and not DFT, 3 runs (107 atoms): 1 to 13 s each on one shared H100.", "search for a cluster's structures on the learned potential PET-MAD-S v1.6.0 (107 atoms): 441 s on 8 vCPUs (Intel Xeon).", "search for a cluster's structures on the learned potential PET-OMat-S v1.0.0 (107 atoms): 335 s on 8 vCPUs (Intel Xeon).", "r²SCAN+rVV10 points of a first look at a cluster, in the DFT code, 6 runs (107 atoms): 163 to 639 s each on 16 vCPUs (AMD EPYC, AMD EPYC 9755, Intel Xeon).", "r²SCAN+rVV10 points of a first look at a cluster (first steps chosen on PET-MAD-S v1.6.0, corrected to them), in the DFT code, 4 runs (107 atoms): 148 to 401 s each on 16 vCPUs (AMD EPYC, AMD EPYC 9755).", "r²SCAN+rVV10 points of a first look at a cluster (first steps chosen on PET-OMat-S v1.0.0, corrected to them), in the DFT code, 8 runs (107 atoms): 186 to 696 s each on 16 vCPUs (AMD EPYC, Intel Xeon, Intel Xeon 6975P-C).", "r²SCAN+rVV10 points that relax a cluster, with the search for lower states (first steps chosen on PET-MAD-S v1.6.0, corrected to them), in the DFT code (107 atoms): 1,432 s on 32 vCPUs (AMD EPYC).", "r²SCAN+rVV10 points that relax a cluster, with the search for lower states, in the DFT code, 2 runs (107 atoms): 1,220 to 1,911 s each on 32 vCPUs (AMD EPYC).", "r²SCAN+rVV10 points that relax a cluster, with the search for lower states (first steps chosen on PET-OMat-S v1.0.0, corrected to them), in the DFT code (107 atoms): 1,047 s on 32 vCPUs (AMD EPYC).", "RPBE points that relax a cluster, with the search for lower states, in the DFT code, 2 runs (107 atoms): 319 to 1,001 s each on 32 vCPUs (AMD EPYC, Intel Xeon).", "PBEsol points that relax a cluster, with the search for lower states, in the DFT code, 2 runs (107 atoms): 490 to 732 s each on 32 vCPUs (Intel Xeon).", "r²SCAN+rVV10 single points of a cluster lifted off its slab, with the search for lower states, in the DFT code, 2 runs (3 atoms): 281 to 1,363 s each on 8 vCPUs (AMD EPYC, Intel Xeon)."]}